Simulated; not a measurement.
{"material": "Fd-3m Ge(111) on P6₃/mmc Zr₂N₂S(0001)", "family": "junctions of semiconductors and insulators", "design": {"substrate": "Zr2N2S", "film": "Ge", "fit": 1}, "method": "One abrupt interface between two stoichiometric slabs in vacuum, at 0 K, with the film strained to the substrate. Indices are on the axes of each space group's standard setting. Each crystal was relaxed beforehand in r²SCAN+rVV10 in VASP. The learned potential PET-MAD ranked its faces and endings, and with D3 chose the arrangement, and but for magnetic metals and some other magnets set the film's thinning and inner displacements and each slab's far face, which DFT holds as they are. r²SCAN+rVV10 in our DFT code (PAW, 480 eV, dipole correction) relaxed up to 6 Å on each side of the interface, and the same atoms of each slab alone, for up to three pairs of endings. The values are those of the pair with the highest work of separation less the cost of its two cuts, which is the potential's less what the bare slabs gain in DFT. Band edges are those of the unstrained bulk crystals in HSE06, plus any spin–orbit shift from r²SCAN in VASP, lined up by the atoms' potentials in each slab's middle, and followed to the interface along any field there.", "check_against_measurements": {"summary": "The valence offsets were compared with published measurements on 103 pairs, whatever face was measured, and the conduction offsets on 40, many of them derived from measured gaps. They were 0.91 and 0.93 eV off (root mean square). Half of the valence offsets were within 0.38 eV, but 19 missed by over 1 eV, and the worst by 3.9 eV. Sorted afterwards, those with a face that is said to be made neutral by a partly filled plane, or with a warning of a field, did no better than predicting no change, and those with a gap of over 6 eV were about 1.2 eV off. The work and the dipole are unchecked. About a fifth of the library was added after this comparison: most of its magnets, ordered alloys and semimetals, every crystal of over 24 atoms, and those with Pr, Nd or a noble gas.", "properties": {"valence offset": {"bar": "missed, with a mean error in a change of 0.92 eV, against a bar of 0.35 and 1.76 for predicting no change", "least_change_taken_as_resolved": "0.95 eV"}, "conduction offset": {"bar": "missed, with a mean error in a change of 0.70 eV, against a bar of 0.35 and 1.42 for predicting no change", "least_change_taken_as_resolved": "0.95 eV"}}}, "known_limit": "Our DFT code often warns that a k-mesh, which is shifted off Γ, lacks the crystal's symmetry. For 107 bulk crystals with that warning, the HSE06 gaps were within 0.1 eV of VASP's. Its effect on the slabs is untested.", "warnings": ["Nothing tests how far the two crystals would react in time, or whether this interface could be grown. Other faces, endings or oxygen contents can give very different values."], "caution": "Some of these results are doubtful; see the notes after them.", "substrate": {"formula": "Zr2N2S", "space_group": "P6_3/mmc", "lattice_lengths_A": [3.612, 3.612, 12.842], "face": "(0001)", "cells_in_the_ending": 1, "outer_planes_before_relaxing": "N, Zr at 0.4 Å, S at 2.3 Å", "on_the_relaxed_bare_face": "each element's outermost atom lies at a depth of 0.0 Å for N, 0.5 Å for Zr and 2.4 Å for S", "hse06_gap_eV": 1.43, "r2scan_rvv10_gap_without_spin_orbit_coupling_eV": 0.88, "spin_orbit_coupling_included": true, "bare_ionisation_energy_eV": 5.73, "bare_electron_affinity_eV": 4.3}, "film": {"formula": "Ge", "space_group": "Fd-3m", "lattice_lengths_A": [5.658, 5.658, 5.658], "face": "(111)", "cells_in_the_ending": 1, "outer_planes_before_relaxing": "Ge, Ge at 0.8 Å", "note": "The lattice lengths are the unstrained crystal's, and the bare levels the strained film's.", "hse06_gap_eV": 0.67, "r2scan_rvv10_gap_without_spin_orbit_coupling_eV": 0.44, "spin_orbit_coupling_included": true, "bare_ionisation_energy_eV": 4.68, "bare_electron_affinity_eV": 4.01}, "fit": "3 cells of Ge(111) on 4 of Zr₂N₂S(0001), with [11-2] along [11-20], in 45.2 Å² and 125 atoms; the film is strained by +4.2% and +4.2% in the plane and −2.0% along its normal", "values": {"valence_offset_eV": 1.19, "conduction_offset_eV": 0.43, "work_of_separation_J_per_m2": 0.98, "shortest_distance_across_A": 2.0, "interface_dipole_eV": 0.14, "alignment": "staggered (type II), with the lower conduction edge in Zr₂N₂S and the higher valence edge in Ge"}, "standard_errors": {"valence_offset_eV": 0.2, "conduction_offset_eV": 0.2, "interface_dipole_eV": 0.2}, "definitions": {"valence_offset_eV": "The film's valence edge less the substrate's.", "conduction_offset_eV": "The film's conduction edge less the substrate's.", "work_of_separation_J_per_m2": "The energy to part the interface into two relaxed slabs, with the film still strained.", "shortest_distance_across_A": "The shortest distance between an atom of the substrate and one of the film.", "interface_dipole_eV": "How far joining raises the film's levels against the substrate's, from where a common vacuum level puts them.", "standard_errors": "Rough allowances for tied endings, a field in a slab, charge in r²SCAN's bands or a semimetal's gap on the k-mesh. They aren't statistical, and leave out the method's own error."}, "search": ["the learned potential PET-MAD, with D3's dispersion, relaxed 32 placings, and has a work of separation of 1.15 J/m² for this one", "Zr₂N₂S ends, before relaxing and in one cell of its face, in N, Zr at 0.4 Å, S at 2.3 Å", "Ge ends, before relaxing and in one cell of its face, in Ge, Ge at 0.8 Å", "the far face of Ge, away from the interface, is capped with hydrogen, which the count of atoms includes"], "other_endings": [], "bonding": "shortest distance across 2.00 Å (Ge–N, the film's atom first); contacts within 1.17 times their covalent radii and 0.7 Å of both atoms' shortest: Ge–N 4.4 per nm² at 2.00–2.05 Å, Ge–Zr 2.2 per nm² at 2.72 Å", "structure": {"cell_A": [[7.223, 0.0, 0.0], [-3.612, 6.256, 0.0], [0.0, 0.0, 61.44]], "symbols": "N Zr S Zr N N Zr S Zr N N Zr S Zr N N Zr S Zr N N Zr S Zr N N Zr S Zr N N Zr S Zr N N Zr S Zr N N Zr S Zr N N Zr S Zr N N Zr S Zr N N Zr S Zr N N Zr S Zr N N Zr S Zr N N Zr S Zr N N Zr S Zr N Ge Ge Ge Ge Ge Ge Ge Ge Ge Ge Ge Ge Ge Ge H Ge Ge Ge Ge Ge Ge Ge Ge Ge Ge Ge Ge Ge Ge H Ge Ge Ge Ge Ge Ge Ge Ge Ge Ge Ge Ge Ge Ge H", "substrate_atoms": 80, "positions_from_the_learned_potential_A": [[1.81, 1.05, 6.85], [0.0, 2.09, 7.39], [0.0, 0.0, 9.26], [-0.0, 2.09, 11.16], [1.81, 1.04, 11.59], [0.0, 2.09, 13.33], [1.81, 1.04, 13.78], [0.0, 0.0, 15.67], [1.81, 1.04, 17.57], [0.0, 2.09, 18.01], [1.81, 1.04, 19.75], [0.0, 2.09, 20.2], [0.0, 0.0, 22.09], [0.0, 2.09, 23.99], [1.81, 1.04, 24.43], [-0.0, 2.08, 26.19], [1.81, 1.04, 26.59], [0.05, 0.0, 28.58], [1.84, 1.08, 30.4], [-0.1, 2.1, 31.1], [0.0, 4.18, 6.85], [-1.8, 5.22, 7.39], [-1.81, 3.13, 9.26], [-1.81, 5.21, 11.16], [0.0, 4.17, 11.59], [-1.81, 5.21, 13.33], [0.0, 4.17, 13.78], [-1.81, 3.13, 15.67], [0.0, 4.17, 17.57], [-1.81, 5.21, 18.01], [0.0, 4.17, 19.75], [-1.81, 5.21, 20.2], [-1.81, 3.13, 22.09], [-1.81, 5.21, 23.99], [0.0, 4.17, 24.43], [-1.81, 5.21, 26.18], [-0.0, 4.17, 26.58], [-1.8, 3.16, 28.56], [0.02, 4.2, 30.31], [-1.61, 5.33, 31.14], [5.42, 1.05, 6.85], [3.61, 2.09, 7.39], [3.61, 0.0, 9.26], [3.61, 2.09, 11.16], [5.42, 1.04, 11.59], [3.61, 2.09, 13.33], [5.42, 1.04, 13.78], [3.61, 0.0, 15.67], [5.42, 1.04, 17.57], [3.61, 2.09, 18.01], [5.42, 1.04, 19.75], [3.61, 2.09, 20.2], [3.61, 0.0, 22.09], [3.61, 2.09, 23.99], [5.42, 1.04, 24.43], [3.62, 2.09, 26.19], [5.42, 1.05, 26.58], [-0.05, 6.25, 28.48], [5.37, 1.01, 30.28], [3.62, 2.0, 30.81], [3.61, 4.18, 6.85], [1.81, 5.22, 7.39], [1.81, 3.13, 9.26], [1.8, 5.21, 11.16], [3.61, 4.17, 11.59], [1.81, 5.21, 13.33], [3.61, 4.17, 13.78], [1.81, 3.13, 15.67], [3.61, 4.17, 17.57], [1.81, 5.21, 18.01], [3.61, 4.17, 19.75], [1.81, 5.21, 20.2], [1.81, 3.13, 22.09], [1.81, 5.21, 23.99], [3.61, 4.17, 24.43], [1.81, 5.21, 26.19], [3.62, 4.17, 26.59], [1.79, 3.1, 28.55], [3.54, 4.12, 30.43], [1.73, 5.23, 30.75], [1.69, 1.7, 53.05], [-0.72, 5.87, 52.34], [-0.72, 5.87, 49.88], [4.1, 1.7, 49.12], [4.09, 1.7, 46.67], [1.68, 1.7, 45.92], [1.68, 1.7, 43.47], [-0.73, 5.87, 42.72], [-0.73, 5.87, 40.26], [4.09, 1.7, 39.51], [4.08, 1.69, 37.08], [1.68, 1.67, 36.31], [1.73, 1.7, 33.85], [-0.95, 5.71, 33.03], [1.69, 1.7, 54.59], [-1.93, 3.78, 53.05], [-0.72, 1.7, 52.34], [-0.72, 1.7, 49.88], [0.48, 3.78, 49.12], [0.48, 3.78, 46.67], [-1.93, 3.78, 45.92], [-1.93, 3.78, 43.47], [-0.73, 1.7, 42.72], [-0.73, 1.7, 40.26], [0.48, 3.78, 39.51], [0.51, 3.8, 37.05], [-1.91, 3.76, 36.39], [-2.01, 3.69, 33.97], [-0.61, 1.8, 33.02], [-1.92, 3.78, 54.59], [1.69, 5.87, 53.05], [2.89, 3.78, 52.34], [2.89, 3.78, 49.88], [-3.13, 5.87, 49.12], [-3.13, 5.87, 46.67], [1.68, 5.87, 45.92], [1.68, 5.87, 43.47], [2.89, 3.78, 42.72], [2.89, 3.78, 40.26], [-3.13, 5.87, 39.51], [-3.17, 5.86, 37.05], [1.65, 5.91, 36.19], [1.64, 5.86, 33.68], [2.91, 3.78, 33.06], [1.69, 5.87, 54.59]], "relaxed_positions_A": [[1.81, 1.05, 6.85], [0.0, 2.09, 7.39], [0.0, 0.0, 9.26], [-0.0, 2.09, 11.16], [1.81, 1.04, 11.59], [0.0, 2.09, 13.33], [1.81, 1.04, 13.78], [0.0, 0.0, 15.67], [1.81, 1.04, 17.57], [0.0, 2.09, 18.01], [1.81, 1.04, 19.75], [0.0, 2.09, 20.2], [0.0, 0.0, 22.09], [0.0, 2.09, 23.99], [1.81, 1.04, 24.43], [-0.0, 2.08, 26.19], [1.8, 1.04, 26.59], [0.04, 0.0, 28.58], [1.82, 1.07, 30.4], [-0.1, 2.09, 31.11], [0.0, 4.18, 6.85], [-1.8, 5.22, 7.39], [-1.81, 3.13, 9.26], [-1.81, 5.21, 11.16], [0.0, 4.17, 11.59], [-1.81, 5.21, 13.33], [0.0, 4.17, 13.78], [-1.81, 3.13, 15.67], [0.0, 4.17, 17.57], [-1.81, 5.21, 18.01], [0.0, 4.17, 19.75], [-1.81, 5.21, 20.2], [-1.81, 3.13, 22.09], [-1.81, 5.21, 23.99], [0.0, 4.17, 24.43], [-1.81, 5.21, 26.18], [-0.01, 4.17, 26.59], [-1.8, 3.16, 28.57], [0.01, 4.19, 30.33], [-1.63, 5.33, 31.15], [5.42, 1.05, 6.85], [3.61, 2.09, 7.39], [3.61, 0.0, 9.26], [3.61, 2.09, 11.16], [5.42, 1.04, 11.59], [3.61, 2.09, 13.33], [5.42, 1.04, 13.78], [3.61, 0.0, 15.67], [5.42, 1.04, 17.57], [3.61, 2.09, 18.01], [5.42, 1.04, 19.75], [3.61, 2.09, 20.2], [3.61, 0.0, 22.09], [3.61, 2.09, 23.99], [5.42, 1.04, 24.43], [3.61, 2.09, 26.19], [5.42, 1.04, 26.58], [-0.05, 6.24, 28.5], [5.34, 1.0, 30.29], [3.6, 2.0, 30.82], [3.61, 4.18, 6.85], [1.81, 5.22, 7.39], [1.81, 3.13, 9.26], [1.8, 5.21, 11.16], [3.61, 4.17, 11.59], [1.81, 5.21, 13.33], [3.61, 4.17, 13.78], [1.81, 3.13, 15.67], [3.61, 4.17, 17.57], [1.81, 5.21, 18.01], [3.61, 4.17, 19.75], [1.81, 5.21, 20.2], [1.81, 3.13, 22.09], [1.81, 5.21, 23.99], [3.61, 4.17, 24.43], [1.81, 5.21, 26.2], [3.61, 4.17, 26.59], [1.78, 3.1, 28.56], [3.54, 4.12, 30.43], [1.72, 5.21, 30.77], [1.71, 1.7, 53.06], [-0.7, 5.87, 52.34], [-0.7, 5.87, 49.89], [4.12, 1.7, 49.13], [4.11, 1.7, 46.68], [1.7, 1.7, 45.93], [1.7, 1.7, 43.48], [-0.7, 5.87, 42.73], [-0.7, 5.87, 40.27], [4.11, 1.7, 39.52], [4.11, 1.68, 37.09], [1.71, 1.67, 36.32], [1.75, 1.73, 33.86], [-0.96, 5.72, 33.05], [1.71, 1.7, 54.6], [-1.9, 3.78, 53.06], [-0.7, 1.7, 52.34], [-0.7, 1.7, 49.89], [0.5, 3.78, 49.13], [0.5, 3.78, 46.68], [-1.91, 3.78, 45.93], [-1.91, 3.78, 43.48], [-0.7, 1.7, 42.73], [-0.7, 1.7, 40.27], [0.5, 3.78, 39.52], [0.53, 3.8, 37.06], [-1.89, 3.76, 36.41], [-2.0, 3.69, 33.99], [-0.6, 1.81, 33.02], [-1.9, 3.78, 54.6], [1.71, 5.87, 53.06], [2.91, 3.78, 52.34], [2.91, 3.78, 49.89], [-3.11, 5.87, 49.13], [-3.11, 5.87, 46.68], [1.7, 5.87, 45.93], [1.7, 5.87, 43.48], [2.91, 3.78, 42.73], [2.91, 3.78, 40.27], [-3.11, 5.87, 39.52], [-3.14, 5.86, 37.05], [1.67, 5.91, 36.2], [1.63, 5.86, 33.68], [2.94, 3.8, 33.07], [1.71, 5.87, 54.6]], "largest_force_eV_per_A": 0.021}, "notes_on_the_results": {"warnings": ["The slab of Zr₂N₂S carries a field, by which its levels are put 0.15 eV lower at the interface than in its middle. The values are less sure for that.", "Alone, the slab of Ge has states deep in its gap, as a face that isn't fully reconstructed does. Its bare levels, the dipole and the work may therefore be far from a real surface's, and so may the line-up where the crystals hardly bond.", "In r²SCAN's narrower gaps the two crystals' bands overlap, so charge that passes between them may make the offsets too small."]}, "run_times": ["structure search with the learned potential PET-MAD and D3 (125 atoms): 160 s on 16 vCPUs (Intel Xeon).", "r²SCAN+rVV10 potentials and edges of a bulk crystal in our DFT code, 2 runs (2 to 10 atoms): 3 to 8 s each on 16 vCPUs (AMD EPYC).", "HSE06 band edges of a bulk crystal in our DFT code, 2 runs (2 to 10 atoms): 4 to 9 s each on 16 vCPUs (AMD EPYC).", "r²SCAN+rVV10 relaxation of a slab in our DFT code, 3 runs (45 to 125 atoms): 130 to 580 s each on 16 vCPUs (Intel Xeon).", "r²SCAN+rVV10 single point of a slab in our DFT code, 3 runs (45 to 125 atoms): 42 to 321 s each on 16 vCPUs (Intel Xeon)."]}